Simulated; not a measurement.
{"reaction": "Ti(CH3)Cl3 + SiCl2 → Ti(SiCl2CH3)Cl3", "what": "Insertion in the gas: SiCl2 inserts into the Ti–CH3 bond.", "about": "One reaction of two uncharged molecules in the gas. The first is a precursor for atomic layer or chemical vapour deposition, a fragment of one or the product of its earlier exchanges, and the other a co-reactant, etchant, by-product or radical that it may meet. Such reactions run where doses overlap, and are only analogues of those on a surface. The reaction was listed by rule, so the same pair may react faster in another way, and its molecules may never have been made. Each is taken as a monomer, though some, such as BH3 and many of Al's, dimerise. Formulas show which atoms are joined, and no multiple bonds.", "method": {"program": "PySCF 2.15.1, in Gaussian basis sets with density fitting. Elements beyond Kr have scalar-relativistic core potentials, and lighter ones no relativity.", "search": "The learned potential OrbMol-v2 searched each molecule's shapes, conformers and spins. It sought the path from random guesses with the bonds half made, and by drawing the free molecules together, and followed each saddle down on both sides. Isomers of one complex are taken to interconvert freely.", "structures": "The lowest few forms of each molecule and the lowest path's saddles were relaxed in ωB97X-D3(BJ), in def2-TZVP with def2-SVP on C and H. So were that path's intermediates, and the reactants' complex and the deepest one where the potential binds them by over 34 kJ/mol, in one whole spin. That functional also gave the harmonic vibrations (by finite differences), the dipoles, the Mayer bond orders and the Hirshfeld charges, whose free atoms are spherical, spin-restricted Hartree–Fock ones.", "energies": "Single points on those structures in def2-TZVPD, with no counterpoise correction. ωB97M-V is the main method, and each molecule has the spin that is lowest in it. Open shells are unrestricted, and so is a singlet saddle, pair's complex or molecule with a partly filled d shell, where ωB97X-D3(BJ) finds that lower. Those states were tested for stability only in that functional, from which the others start. The d⁰ molecules of Cr, Ru and Os were tested too, unless a doubt says otherwise, but are taken as open shells only where all four functionals prefer that by 8 kJ/mol or more, since exact exchange favours it. Other singlet molecules are restricted and untested. r²SCAN has no exact exchange, and usually puts barriers too low. Spin–orbit coupling is left out, but for the levels of free O, OH and halogen atoms, which are from separate first-order PBE0 runs in our DFT code.", "CCSD(T)": "On restricted Hartree–Fock orbitals with a frozen core, in def2-TZVPP, plus MP2's change on going to def2-QZVPP. It isn't extrapolated to a complete basis. Transition metals' outer s and p shells, and the d shells of Ga to Br and In to I, are correlated in these valence bases with no counterpoise correction, which overbinds their saddles and complexes (by up to 26 kJ/mol, or 39%, in a few tests in MP2).", "thermal_terms": "Ideal gases at 1 bar, of rigid rotors with unscaled harmonic vibrations, each in one conformer. The entropy of modes under about 100 cm⁻¹ is damped by Grimme's formula. All the methods share these terms.", "rates": "Transition-state theory from the free reactants over each saddle, with Eckart's tunnelling. That is in series with their meeting, as hard spheres 5 Å across, and with the products' parting, by detailed balance with such a meeting (or for a single product, with its falling apart at kT/h). They're forward rates, in the limit of high pressure, with any complex in a steady state. An error of 10 kJ/mol changes one eightfold at 300 °C. The shared entropies' error can be tenfold too, and isn't in the spread."}, "known_errors": ["Against measurements on small molecules, ωB97M-V missed three of our five marks. Its reaction enthalpies are off by 7 kJ/mol on average (8%) in 27 cases with no transition metal, which passed, and by 20 (24%) in 14 with one, which missed. Its 16 rates of abstraction are off threefold on average, which passed. Its 12 other rates are off twentyfold, and their changes between like cases by 106%, which missed. The worst are its only two of transition metals: Ti(NMe2)4 with NH3 is ten million times too slow, for no known reason, and Fe(CO)4 with H2, which changes spin, 20,000 times too fast. Its 20 activation energies are off by 7 kJ/mol (42%), which missed. In that order CCSD(T), which lacks that Ti case, is off by 6%, 16%, elevenfold, eightfold and 21%. Four more cases have no calculated rate. Nearly all the rates are of silanes and germanes, and none is of Mo, W, Ru, Rh or Ir, nor of an exchange between centres, a silylation, an addition to an oxo or a transfer of O.", "In 47 random cases with a rate, most of them small, a separate search from other random starts gave one over ten times higher in 1 (2%), by 300,000 times, and over ten times lower in 2.", "DFT refines only the potential's lowest saddle for a stage, unless that fails. "], "molecules": {"Ti(CH3)Cl3": {"spin": "singlet", "reacting_bonds": ["Ti–C 2.01 Å, order 1.20"], "dipole_D": 1.74, "symmetry_number": 3}, "SiCl2": {"spin": "singlet", "dipole_D": 0.89, "symmetry_number": 2}, "Ti(SiCl2CH3)Cl3": {"spin": "singlet", "reacting_bonds": ["Ti–Si 2.50 Å, order 0.92", "Si–C 1.85 Å, order 1.18"], "dipole_D": 1.78, "symmetry_number": 1}}, "the_parted_bond_in_the_product": "Ti–C 3.67 Å, order 0.02", "reaction_enthalpy_at_298_K_kJ_mol": {"ωB97M-V": -147.7, "PW6B95-D3(BJ)": -153.6, "PBE0-D3(BJ)": -167.1, "r²SCAN-D4": -159.7, "CCSD(T)": -153.7, "range": "19.4 kJ/mol, 12% of their mean size", "signs": "agree"}, "of_which_zero_point_kJ_mol": 10.0, "reaction_entropy_at_298_K_J_mol_K": -169.0, "ωB97M-V_reaction_free_energy_at_1_bar_kJ_mol": {"100 °C": -83.2, "200 °C": -64.2, "300 °C": -45.1, "400 °C": -25.8}, "paths": [{"whole_spin": "singlet", "tries": 192, "path": "The lowest found. A lower one may exist.", "stages": [{"saddle_between": "the reactants' complex and the product, by descents in DFT", "imaginary_mode_cm-1": "83i", "enthalpy_over_the_free_reactants_at_298_K_kJ_mol": {"ωB97M-V": 2.7, "PW6B95-D3(BJ)": -4.1, "PBE0-D3(BJ)": -4.5, "r²SCAN-D4": 0.1, "CCSD(T)": 5.5, "range": "10.0 kJ/mol, of values near zero", "signs": "differ"}, "of_which_zero_point_kJ_mol": 1.0, "entropy_at_298_K_J_mol_K": -150.0, "parting": ["Ti–C 2.03 Å, order 1.17"], "forming": ["Ti–Si 3.44 Å, order 0.10", "Si–C 3.33 Å, order 0.00"], "charge_on_the_first_reactants_atoms_e": 0.0, "structure_Å": "Ti 0.00 0.00 0.00; C -0.47 -0.59 -1.89; H -1.19 0.03 -2.45; H -0.84 -1.62 -1.81; H 0.50 -0.58 -2.42; Cl 0.57 2.10 -0.10; Cl -1.62 -0.60 1.33; Cl 1.75 -1.22 0.42; Cl -4.29 0.15 -1.49; Si -2.86 1.58 -1.08; Cl -2.74 2.58 -2.89"}]}], "rates": {"°C": [100, 200, 300, 400], "log10_rate_constant_cm3_per_molecule_and_s": {"ωB97M-V": [-14.8, -14.8, -14.7, -14.7], "PW6B95-D3(BJ)": [-13.9, -14.0, -14.1, -14.2], "PBE0-D3(BJ)": [-13.8, -14.0, -14.1, -14.1], "r²SCAN-D4": [-14.5, -14.5, -14.5, -14.5], "CCSD(T)": [-15.2, -15.1, -15.0, -14.9], "range": [1.4, 1.1, 0.9, 0.8]}, "ωB97M-V_log10_chance_per_collision": [-5.3, -5.3, -5.3, -5.3], "ωB97M-V_limited_at_300_°C_by": "a saddle", "ωB97M-V_tunnelling_factor_at_the_highest_saddle": [1.0, 1.0, 1.0, 1.0]}, "doubts": ["A single product has to lose its energy in collisions, so at a reactor's low pressure the rate can be far lower, or the product may fall apart in another way."], "run_times": ["search over shapes, conformers and spins, with the learned potential OrbMol-v2, 3 runs (3 to 11 atoms): 10 to 26 s each on 4 vCPUs (AMD EPYC, Intel Xeon).", "ωB97X-D3(BJ) relaxations and vibrations, and single points in four functionals, in PySCF, 2 runs (8 to 11 atoms): 237 to 997 s each on 8 vCPUs (AMD EPYC, Intel Xeon).", "ωB97X-D3(BJ) relaxations and vibrations, and single points in four functionals, in PySCF (3 atoms): 74 s on 4 vCPUs (AMD EPYC).", "search for a reaction's path, with the learned potential OrbMol-v2, 2 runs (11 atoms): 162 to 381 s each on 16 vCPUs (AMD EPYC, Intel Xeon).", "ωB97X-D3(BJ) saddle search and vibrations, and single points in four functionals, in PySCF (11 atoms): 3,548 s on 8 vCPUs (AMD EPYC).", "CCSD(T) in a triple-zeta basis, and MP2 in that and a quadruple-zeta one, in PySCF, 2 runs (11 atoms): 2,932 to 5,343 s each on 16 vCPUs (AMD EPYC, Intel Xeon).", "CCSD(T) in a triple-zeta basis, and MP2 in that and a quadruple-zeta one, in PySCF (8 atoms): 796 s on 8 vCPUs (AMD EPYC).", "CCSD(T) in a triple-zeta basis, and MP2 in that and a quadruple-zeta one, in PySCF (3 atoms): 32 s on 4 vCPUs (AMD EPYC)."]}